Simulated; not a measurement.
{"material": "F-43m CdSe(110) on P-4m2 CdZnTe₂(112) [zincblende (110)]", "family": "junctions of semiconductors and insulators", "design": {"substrate": "CdZnTe2", "film": "CdSe F-43m", "fit": 1}, "method": "One abrupt interface between two stoichiometric slabs in vacuum, at 0 K, with the film strained to the substrate. Indices are on the axes of each space group's standard setting. Each crystal was relaxed beforehand in r²SCAN+rVV10 in VASP. The learned potential PET-MAD ranked its faces and endings, and with D3 chose the arrangement, and but for magnetic metals and some other magnets set the film's thinning and inner displacements and each slab's far face, which DFT holds as they are. r²SCAN+rVV10 in our DFT code (PAW, 480 eV, dipole correction) relaxed up to 6 Å on each side of the interface, and the same atoms of each slab alone, for up to three pairs of endings. The values are those of the pair with the highest work of separation less the cost of its two cuts, which is the potential's less what the bare slabs gain in DFT. Band edges are those of the unstrained bulk crystals in HSE06, plus any spin–orbit shift from r²SCAN in VASP, lined up by the atoms' potentials in each slab's middle, and followed to the interface along any field there.", "check_against_measurements": {"summary": "The valence offsets were compared with published measurements on 103 pairs, whatever face was measured, and the conduction offsets on 40, many of them derived from measured gaps. They were 0.91 and 0.93 eV off (root mean square). Half of the valence offsets were within 0.38 eV, but 19 missed by over 1 eV, and the worst by 3.9 eV. Sorted afterwards, those with a face that is said to be made neutral by a partly filled plane, or with a warning of a field, did no better than predicting no change, and those with a gap of over 6 eV were about 1.2 eV off. The work and the dipole are unchecked. About a fifth of the library was added after this comparison: most of its magnets, ordered alloys and semimetals, every crystal of over 24 atoms, and those with Pr, Nd or a noble gas.", "properties": {"valence offset": {"bar": "missed, with a mean error in a change of 0.92 eV, against a bar of 0.35 and 1.76 for predicting no change", "least_change_taken_as_resolved": "0.95 eV"}, "conduction offset": {"bar": "missed, with a mean error in a change of 0.70 eV, against a bar of 0.35 and 1.42 for predicting no change", "least_change_taken_as_resolved": "0.95 eV"}}}, "known_limit": "Our DFT code often warns that a k-mesh, which is shifted off Γ, lacks the crystal's symmetry. For 107 bulk crystals with that warning, the HSE06 gaps were within 0.1 eV of VASP's. Its effect on the slabs is untested.", "warnings": ["CdZnTe₂ is a small ordered cell, which stands for a crystal whose mixed atoms are usually disordered. Its gap and band edges may differ from a random one's by a few tenths of an eV.", "Nothing tests how far the two crystals would react in time, or whether this interface could be grown. Other faces, endings or oxygen contents can give very different values."], "substrate": {"formula": "CdZnTe2", "space_group": "P-4m2", "lattice_lengths_A": [4.431, 4.431, 6.381], "face": "(112)", "cells_in_the_ending": 1, "outer_planes_before_relaxing": "CdZnTe₂, CdZnTe₂ at 2.3 Å", "on_the_relaxed_bare_face": "each element's outermost atom lies at a depth of 0.0 Å for Te, 0.9 Å for Cd and 0.9 Å for Zn", "hse06_gap_eV": 1.53, "r2scan_rvv10_gap_without_spin_orbit_coupling_eV": 1.36, "spin_orbit_coupling_included": true, "bare_ionisation_energy_eV": 5.37, "bare_electron_affinity_eV": 3.84}, "film": {"formula": "CdSe", "space_group": "F-43m", "lattice_lengths_A": [6.111, 6.111, 6.111], "face": "(110)", "cells_in_the_ending": 1, "outer_planes_before_relaxing": "CdSe, CdSe at 2.2 Å", "on_the_relaxed_bare_face": "each element's outermost atom lies at a depth of 0.0 Å for Se and 0.7 Å for Cd", "note": "The lattice lengths are the unstrained crystal's, and the bare levels the strained film's.", "hse06_gap_eV": 1.39, "r2scan_rvv10_gap_without_spin_orbit_coupling_eV": 1.01, "spin_orbit_coupling_included": true, "bare_ionisation_energy_eV": 6.17, "bare_electron_affinity_eV": 4.78}, "fit": "2 cells of CdSe(110) on 1 of CdZnTe₂(112), with [001] along [1-10], in 56.0 Å² and 84 atoms; the film is strained by +3.5% and +2.5% in the plane and −2.6% along its normal", "values": {"valence_offset_eV": -0.82, "conduction_offset_eV": -0.96, "work_of_separation_J_per_m2": 0.87, "shortest_distance_across_A": 2.46, "interface_dipole_eV": -0.02, "alignment": "staggered (type II), with the lower conduction edge in CdSe and the higher valence edge in CdZnTe₂"}, "standard_errors": {}, "definitions": {"valence_offset_eV": "The film's valence edge less the substrate's.", "conduction_offset_eV": "The film's conduction edge less the substrate's.", "work_of_separation_J_per_m2": "The energy to part the interface into two relaxed slabs, with the film still strained.", "shortest_distance_across_A": "The shortest distance between an atom of the substrate and one of the film.", "interface_dipole_eV": "How far joining raises the film's levels against the substrate's, from where a common vacuum level puts them."}, "search": ["the learned potential PET-MAD, with D3's dispersion, relaxed 32 placings, and has a work of separation of 0.90 J/m² for this one", "CdZnTe₂ ends, before relaxing and in one cell of its face, in CdZnTe₂, CdZnTe₂ at 2.3 Å", "CdSe ends, before relaxing and in one cell of its face, in CdSe, CdSe at 2.2 Å", "CdZnTe₂'s indices are on its ordered cell's axes, and its (112) is the (110) face of its parent zincblende"], "other_endings": [], "bonding": "shortest distance across 2.46 Å (Se–Zn, the film's atom first); contacts within 1.17 times their covalent radii and 0.7 Å of both atoms' shortest: Se–Zn 1.8 per nm² at 2.46 Å, Se–Cd 1.8 per nm² at 2.64 Å, Cd–Te 3.6 per nm² at 2.82 Å", "structure": {"cell_A": [[6.266, 0.0, 0.0], [0.0, 8.943, 0.0], [0.0, 0.0, 57.6]], "symbols": "Te Cd Zn Te Te Cd Zn Te Te Cd Zn Te Te Cd Zn Te Te Cd Zn Te Te Cd Zn Te Te Cd Zn Te Te Cd Zn Te Te Cd Zn Te Te Cd Zn Te Cd Se Cd Se Cd Se Cd Se Cd Se Cd Se Cd Se Cd Se Cd Se Cd Se Cd Se Cd Se Cd Se Cd Se Cd Se Cd Se Cd Se Cd Se Cd Se Cd Se Cd Se Cd Se", "substrate_atoms": 40, "positions_from_the_learned_potential_A": [[1.54, 8.49, 6.97], [2.68, 1.92, 7.78], [2.69, 6.33, 7.82], [1.32, 4.25, 7.13], [4.73, 6.3, 9.41], [0.09, 8.62, 9.37], [0.02, 4.15, 9.41], [4.75, 2.0, 9.61], [1.56, 4.1, 11.6], [3.13, 6.42, 11.71], [3.13, 1.95, 11.71], [1.57, 8.75, 11.8], [4.7, 1.9, 13.85], [0.0, 4.23, 13.95], [0.0, 8.7, 13.95], [4.7, 6.56, 14.04], [1.57, 8.65, 16.09], [3.13, 2.03, 16.18], [3.13, 6.5, 16.18], [1.57, 4.36, 16.27], [4.7, 6.45, 18.32], [0.0, 8.78, 18.42], [0.0, 4.31, 18.42], [4.7, 2.17, 18.51], [1.57, 4.26, 20.56], [3.13, 6.59, 20.65], [3.13, 2.11, 20.65], [1.57, 8.92, 20.75], [4.71, 2.06, 22.77], [0.01, 4.38, 22.9], [0.0, 8.86, 22.89], [4.71, 6.72, 22.97], [1.57, 8.8, 25.02], [3.14, 2.19, 25.1], [3.14, 6.67, 25.1], [1.57, 4.53, 25.23], [4.64, 6.6, 27.27], [0.0, 8.89, 27.37], [0.0, 4.5, 27.38], [4.77, 2.32, 27.36], [2.46, 2.23, 49.94], [1.3, 4.46, 50.63], [6.03, 4.46, 48.49], [4.54, 2.23, 48.37], [2.9, 2.21, 46.25], [1.4, 4.45, 46.32], [6.07, 4.44, 44.2], [4.57, 2.2, 44.2], [2.94, 2.2, 42.09], [1.44, 4.44, 42.09], [6.07, 4.44, 39.99], [4.57, 2.2, 39.99], [2.94, 2.2, 37.88], [1.44, 4.44, 37.88], [6.07, 4.44, 35.78], [4.57, 2.2, 35.78], [2.92, 2.21, 33.7], [1.44, 4.45, 33.66], [6.05, 4.45, 31.58], [4.56, 2.22, 31.6], [2.93, 2.27, 29.5], [1.38, 4.47, 29.43], [2.46, 6.7, 49.94], [1.3, 8.93, 50.63], [6.03, 8.93, 48.49], [4.54, 6.7, 48.37], [2.9, 6.69, 46.25], [1.4, 8.92, 46.32], [6.07, 8.91, 44.2], [4.57, 6.68, 44.2], [2.94, 6.68, 42.09], [1.44, 8.91, 42.09], [6.07, 8.91, 39.99], [4.57, 6.68, 39.99], [2.94, 6.68, 37.88], [1.44, 8.91, 37.88], [6.07, 8.91, 35.78], [4.57, 6.68, 35.78], [2.92, 6.68, 33.7], [1.43, 8.92, 33.68], [6.05, 8.94, 31.58], [4.57, 6.69, 31.6], [2.93, 6.66, 29.52], [1.51, 8.93, 29.54]], "relaxed_positions_A": [[1.54, 8.49, 6.97], [2.68, 1.92, 7.78], [2.69, 6.33, 7.82], [1.32, 4.25, 7.13], [4.73, 6.3, 9.41], [0.09, 8.62, 9.37], [0.02, 4.15, 9.41], [4.75, 2.0, 9.61], [1.56, 4.1, 11.6], [3.13, 6.42, 11.71], [3.13, 1.95, 11.71], [1.57, 8.75, 11.8], [4.7, 1.9, 13.85], [0.0, 4.23, 13.95], [0.0, 8.7, 13.95], [4.7, 6.56, 14.04], [1.57, 8.65, 16.09], [3.13, 2.03, 16.18], [3.13, 6.5, 16.18], [1.57, 4.36, 16.27], [4.7, 6.45, 18.32], [0.0, 8.78, 18.42], [0.0, 4.31, 18.42], [4.7, 2.17, 18.51], [1.57, 4.26, 20.56], [3.13, 6.59, 20.65], [3.13, 2.11, 20.65], [1.57, 8.92, 20.75], [4.71, 2.06, 22.77], [0.01, 4.38, 22.9], [0.0, 8.86, 22.89], [4.71, 6.72, 22.97], [1.57, 8.8, 25.02], [3.14, 2.19, 25.1], [3.14, 6.67, 25.1], [1.57, 4.53, 25.23], [4.64, 6.6, 27.27], [0.0, 8.89, 27.37], [0.0, 4.5, 27.38], [4.77, 2.32, 27.36], [2.46, 2.23, 49.94], [1.3, 4.46, 50.63], [6.03, 4.46, 48.49], [4.54, 2.23, 48.37], [2.9, 2.21, 46.25], [1.4, 4.45, 46.32], [6.07, 4.44, 44.2], [4.57, 2.2, 44.2], [2.94, 2.2, 42.09], [1.44, 4.44, 42.09], [6.07, 4.44, 39.99], [4.57, 2.2, 39.99], [2.94, 2.2, 37.88], [1.44, 4.44, 37.88], [6.07, 4.44, 35.78], [4.57, 2.2, 35.78], [2.92, 2.21, 33.7], [1.44, 4.45, 33.66], [6.05, 4.45, 31.58], [4.56, 2.22, 31.6], [2.93, 2.27, 29.5], [1.38, 4.47, 29.43], [2.46, 6.7, 49.94], [1.3, 8.93, 50.63], [6.03, 8.93, 48.49], [4.54, 6.7, 48.37], [2.9, 6.69, 46.25], [1.4, 8.92, 46.32], [6.07, 8.91, 44.2], [4.57, 6.68, 44.2], [2.94, 6.68, 42.09], [1.44, 8.91, 42.09], [6.07, 8.91, 39.99], [4.57, 6.68, 39.99], [2.94, 6.68, 37.88], [1.44, 8.91, 37.88], [6.07, 8.91, 35.78], [4.57, 6.68, 35.78], [2.92, 6.68, 33.7], [1.43, 8.92, 33.68], [6.05, 8.94, 31.58], [4.57, 6.69, 31.6], [2.93, 6.66, 29.52], [1.51, 8.93, 29.54]], "largest_force_eV_per_A": 0.07}, "run_times": ["structure search with the learned potential PET-MAD and D3 (84 atoms): 169 s on 16 vCPUs (AMD EPYC).", "r²SCAN+rVV10 potentials and edges of a bulk crystal in our DFT code, 2 runs (2 to 4 atoms): 5 to 6 s each on 16 vCPUs (AMD EPYC, Intel Xeon).", "HSE06 band edges of a bulk crystal in our DFT code, 2 runs (2 to 4 atoms): 8 to 11 s each on 16 vCPUs (AMD EPYC, Intel Xeon).", "r²SCAN+rVV10 relaxation of a slab in our DFT code, 3 runs (40 to 84 atoms): 32 to 133 s each on 16 vCPUs (AMD EPYC).", "r²SCAN+rVV10 single point of a slab in our DFT code, 3 runs (40 to 84 atoms): 39 to 234 s each on 16 vCPUs (AMD EPYC, Intel Xeon)."]}